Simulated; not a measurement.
{"series": "Pairs of Y on a site of Hf with a defect on a site of Hf in polar Hf0.5Zr0.5O2 with its cations ordered, at the charge 0", "what_changes": "the partner", "about": "These values are gathered from the members' own records, and the series may have further members that aren't given here. A pair of members is compared in the methods that have both. The methods disagree on it if two put it in opposite orders, each by more than any stated margin, and it's otherwise too close to tell if one is within that margin. Signs are counted likewise. A percentage is null where the mean size is within the margin. Agreement between methods doesn't show that they're right.", "quantities": [{"quantity": "the relaxation volume, in Å³", "methods_and_checks": ["Plane-wave PAW DFT, from supercells' stresses, with each method on its own lattice. Against measurements, and as a share of their mean size, HSE06 missed the volumes of 12 dopants in Si, Ge, GaAs and diamond by 20% on average, the pressure shifts of 16 levels in Si, Ge, GaAs and InP by 19%, and the traceless dipoles of 6 defects in Si and diamond by 26%, with every clear sign right. Most of those levels' shifts are largely the band's own. No other host was checked, and so no oxide or nitride."], "members": [{"member": "La on a site of Hf", "HSE06": 20.1, "DD-r²SCAN": 20.1, "r²SCAN": 20.5}, {"member": "Sc on a site of Hf", "HSE06": 8.1, "DD-r²SCAN": 8.2, "r²SCAN": 8.4}, {"member": "Ta on a site of Hf", "HSE06": 3.4, "DD-r²SCAN": 3.5, "r²SCAN": 3.7}, {"member": "W on a site of Hf", "HSE06": 2.4, "DD-r²SCAN": 2.7, "r²SCAN": 3.1}], "agreement": {"margin": 0.7, "all methods": {"on_each_member's_sign": {"agree": 4, "disagree": 0}, "on_each_pair's_order": {"agree": 5, "disagree": 0, "too_close_to_tell": 1}}, "DD-r²SCAN against HSE06": {"on_each_member's_sign": {"agree": 4, "disagree": 0}, "on_each_pair's_order": {"agree": 6, "disagree": 0}, "mean_difference": 0.125, "mean_absolute_difference_as_percent_of_the_mean_size": 1.5, "mean_absolute_difference_in_changes_between_members_as_percent_of_their_mean_size": 1.6}, "r²SCAN against HSE06": {"on_each_member's_sign": {"agree": 4, "disagree": 0}, "on_each_pair's_order": {"agree": 5, "disagree": 0, "too_close_to_tell": 1}, "mean_difference": 0.425, "mean_absolute_difference_as_percent_of_the_mean_size": 5.0, "mean_absolute_difference_in_changes_between_members_as_percent_of_their_mean_size": 2.2}}}]}